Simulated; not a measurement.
{"formula": "Fr5AgBi2", "space_group": "R-3m", "property": "Bader charges", "method": {"name": "r²SCAN+rVV10, with Bader's analysis of the density", "program": "our DFT code", "known_error": "In our tests on over 100 crystals, our DFT code's and VASP's mean charges of an element differed by 0.01 e in the median, and by about 0.3 e at most, in perchlorates, where our DFT code's match a calculation with all the electrons."}, "notes": ["Sites are numbered by element in the order of the structure's list, and are given only where an element's atoms differ by 0.05 e or more.", "A Bader charge is not an oxidation state: in a salt it's usually smaller, and in an alloy it also counts how the atoms share the space.", "Our own script averages the atoms' charges, and gives any maximum of the density on a bond between two like atoms of a non-metal or metalloid to those atoms.", "The values leave out spin–orbit coupling.", "The remaining notes are on the crystal's structure and ground state.", "Nearly all the compounds of Fr from which the hull is built are copies of like elements' compounds, so a missing competing phase is likelier than usual.", "The ground state's two gaps alone don't show whether spin–orbit coupling has inverted the bands.", "With spin–orbit coupling a gap in r²SCAN+rVV10 is usually too narrow, unless the bands are inverted, so it needn't be nearer the real one than the gap without."], "caution": "The crystal's structure or ground state is in some doubt; see the notes after the results.", "values": {"mean_charges_e": {"Fr": 0.63, "Ag": -0.46, "Bi": -1.35}, "charges_of_unlike_sites_e": {"Fr1": 0.65, "Fr2": 0.66, "Fr3": 0.6}, "mean_basin_volumes_Å3": {"Fr": 46.8, "Ag": 34.7, "Bi": 61.5}}, "structure": {"cell": {"a": 6.622, "c": 30.946}, "sites": [["Fr", "3a", 0, 0, 0], ["Fr", "6c", 0, 0, 0.1379], ["Fr", "6c", 0, 0, 0.2827], ["Ag", "3b", 0, 0, 0.5], ["Bi", "6c", 0, 0, 0.4111]], "relaxed_in": "r²SCAN+rVV10", "starting_structure": "a guess, made by putting other elements into another crystal's structure, with its cell estimated from like compounds, by learned potentials and a fit to DFT's volumes"}, "ground_state": {"method": "r²SCAN+rVV10", "program": "our DFT code", "energy_above_hull_meV_per_atom": 0, "magnetic_order": "none"}, "notes_on_the_results": {"notes": ["The remaining notes are on the crystal's structure and ground state.", "In r²SCAN+rVV10, a gap as narrow as this crystal's is often half the real one, or less."]}, "run_times": {"this_property": ["Our DFT code, r²SCAN+rVV10 single point with Bader charges (8 atoms, 108 k-points): 48 s on 4 vCPUs (Intel Xeon)."]}}